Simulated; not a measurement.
{"subject": "Diffusion of P in place of Al, with one Al vacancy, along the coincidence interface of Al3Sc(111) with O-terminated α-quartz SiO2(0001)", "series": ["Vacancies, alone or with a guest, diffusing along the coincidence interface of Al3Sc(111) with O-terminated α-quartz SiO2(0001), in which the moving element changes", "Diffusion of P in place of Al, with one Al vacancy, along interfaces of Al3Sc (L12), in which the liner or cap changes"], "method": "Plane-wave PAW r²SCAN, at a cutoff of 540 eV, with no spin–orbit coupling, zero-point energy, tunnelling or entropy. The periodic cell has 148 sites and one defect, 10.0 Å from its images. Its size is fixed, as are the atoms at its second interface, 15.5 Å away through the Al3Sc and 10.6 Å on the other side. The perfect crystal's cell has 108 sites, and meshes that are about as dense. A learned potential proposed the defect's forms and the hops between them, some of several atoms at once, from 4.5 Å into the Al3Sc, where heights are negative, to 1.0 Å beyond the interface. The guest wasn't tried on the sites of the SiO2 or inside that, where it may lie lower. An optimiser of ours then relaxed on r²SCAN's forces the forms that might be lowest, and the forms and saddles of the lowest routes, aiming at 0.03 eV/Å, on 4 k-points and with a Gaussian smearing of 0.25 eV. Those runs had no spin. It passed by those of the host's hops that the potential, corrected by the case's DFT results, put about 0.3 eV or more under their route's top. For some lesser hop it found only a path that stays under the route's top, and no saddle. Hops in which atoms pass from site to site in a ring round the cell, or that take an antisite about half its width from the rest of the defect, were left out. Each relaxed hop was traced from end to end, in steps that move no atom by more than about 1 Å, so a short one may have no points but its ends and its top. No frequencies were calculated. Each energy is a single point on 27 k-points, with a search for lower electronic states, extrapolated from a smearing of 0.15 eV. There the program solves a few k-points and interpolates to the rest, and the search's trials take a coarser mesh. The other methods are such single points on r²SCAN's deciding structures, on 27 k-points, scaled to their own volume of Al3Sc: PBEsol (510 eV, lengths × 0.9961) and RPBE (510 eV, lengths × 1.0128). Lengths, charges and moments are r²SCAN's. A route is a chain of hops that carries P on without end, at least partly along the named direction, and its migration barrier is its highest point over that defect's lowest form. A guest and its vacancy or extra atom travel together, within about half the cell's width, so routes on which they part are left out. Of the host's atoms only Al was sent from site to site, so forms and routes with antisites weren't sought, though any that turned up count. They could raise or lower the barrier. Each migration barrier counts from the lowest state in its own cell, so where the interface binds the mover it can have a higher one than the crystal and still carry more.", "known_errors": "In random cases without a gap, a second search, twice as hard and on another potential, changed the easiest direction's value by 0.03 eV on average (2% of the mean value), and by over 0.1 eV in 4 of 32, and the other direction's by 0.02 eV on average (1% of the mean value), and by over 0.1 eV in 3 of 32. In tests, mostly of metals' grain boundaries, a new search in a cell of about twice the area changed the easiest direction's value by 0.15 eV on average (8% of the mean value), and by over 0.1 eV in 7 of 12, and the other direction's by 0.13 eV on average (6% of the mean value), and by over 0.1 eV in 3 of 11. One ordered boundary or interface at 0 K isn't a real one, which is more disordered and has many routes. ", "lab_check": "This sort missed its lab check, of activation energies along wires' interfaces. Differences between liners or caps were off by 0.39 eV, or 128% of their measured size. Real liners and caps are often amorphous, and ours are crystals.", "clean_interface": {"method": "r²SCAN", "surface_cells_of_wire_and_partner": [3, 4], "angle_between_their_shortest_lattice_vectors_deg": 30.0, "wire_strain_percent": 0, "partner_principal_strains_percent": [1.7, 1.7], "wire_thickness_A": 15.5, "partner_thickness_A": 10.6, "wire_atoms_in_a_full_layer": 12, "wire_atoms_added_at_the_interface": 8, "wires_outer_layers": [{"atoms": 8, "spacing_from_the_partners_first_layer_A": 1.27}], "pairs_across_the_interface": {"Al-O": {"shortest_A": 1.75, "within_2.24_A": {"pairs_per_nm2": 10.4, "mean_A": 1.86}}, "Al-Si": {"shortest_A": 2.98}, "Sc-O": {"shortest_A": 2.05, "within_2.83_A": {"pairs_per_nm2": 6.9, "mean_A": 2.21}}, "Sc-Si": {"shortest_A": 3.06, "within_3.37_A": {"pairs_per_nm2": 2.3, "mean_A": 3.07}}}, "work_of_parting_one_layer_within_the_wire_J_m2": 2.08, "partner": "Every layer of it has distorted, by 0.23 to 0.9 Å.", "found_by": "learned potentials' searches over translations and the number of the wire's formula units, with the lowest forms relaxed in r²SCAN. The orientation and termination were chosen, and the interface was kept sharp."}, "in_the_perfect_crystal": [{"defect": "P in place of Al, with one Al vacancy", "searched": {"PET-MAD": {"starts": 30, "forms": 9, "paths": 18}, "r²SCAN": {"forms": 3, "paths": 3, "further_tops_looked_at": 2}}, "forms": [{"form": "A", "P": {"neighbours_A": {"Sc": [2.74, 2.74, 2.78, 2.78], "Al": [2.89, 2.89, 2.93, 2.97, 2.97, 2.99, 2.99]}, "next_atom_beyond_those_A": 4.01, "Voronoi_volume_A3": 18.0, "from_the_nearest_Al_site_A": 0.05, "Bader_charge_e": -1.65}, "emptiest_Al_site_before_it_was_emptied": {"neighbours_A": {"Sc": [2.89, 2.89, 2.89, 2.89], "Al": [2.89, 2.89, 2.89, 2.89, 2.89, 2.89, 2.89, 2.89]}, "next_atom_beyond_those_A": 4.09, "Voronoi_volume_A3": 17.1}, "nearest_atom_to_that_site_now_A": 2.81, "P_to_that_A": 2.85, "over_the_lowest_form_eV": {"r²SCAN": 0.0}}, {"form": "B", "P": {"neighbours_A": {"Sc": [2.73, 2.75, 2.78, 2.78], "Al": [2.93, 2.93, 2.94, 2.94, 2.96, 2.96, 2.96, 2.96]}, "next_atom_beyond_those_A": 4.06, "Voronoi_volume_A3": 16.9, "from_the_nearest_Al_site_A": 0.02, "Bader_charge_e": -1.65}, "emptiest_Al_site_before_it_was_emptied": {"neighbours_A": {"Sc": [2.89, 2.89, 2.89, 2.89], "Al": [2.89, 2.89, 2.89, 2.89, 2.89, 2.89, 2.89, 2.89]}, "next_atom_beyond_those_A": 4.09, "Voronoi_volume_A3": 17.1}, "nearest_atom_to_that_site_now_A": 2.84, "P_to_that_A": 5.8, "over_the_lowest_form_eV": {"r²SCAN": 0.3}}, {"form": "C", "P": {"neighbours_A": {"Sc": [2.75, 2.77, 2.77, 2.77], "Al": [2.91, 2.92, 2.92, 2.94, 2.97, 2.97, 2.98, 2.98]}, "next_atom_beyond_those_A": 4.06, "Voronoi_volume_A3": 16.9, "from_the_nearest_Al_site_A": 0.03, "Bader_charge_e": -1.66}, "emptiest_Al_site_before_it_was_emptied": {"neighbours_A": {"Sc": [2.89, 2.89, 2.89, 2.89], "Al": [2.89, 2.89, 2.89, 2.89, 2.89, 2.89, 2.89, 2.89]}, "next_atom_beyond_those_A": 4.09, "Voronoi_volume_A3": 17.1}, "nearest_atom_to_that_site_now_A": 2.84, "P_to_that_A": 4.99, "over_the_lowest_form_eV": {"r²SCAN": 0.33}}], "main_hops": [{"hop": 1, "between_forms": ["A", "A"], "atoms_that_move_A": [["P", 2.81]], "P_at_the_top": {"neighbours_A": {"Al": [2.41, 2.42, 2.82, 2.82], "Sc": [2.67, 2.67]}, "next_atom_beyond_those_A": 3.65, "Voronoi_volume_A3": 20.4, "Bader_charge_e": -1.9}, "top_over_its_two_ends_eV": {"r²SCAN": [0.77, 0.77]}, "top_over_the_lowest_form_eV": {"r²SCAN": 0.77}}, {"hop": 2, "between_forms": ["C", "B"], "atoms_that_move_A": [["Al", 2.8]], "Al_at_the_top": {"neighbours_A": {"Al": [2.54, 2.56, 3.0, 3.0], "Sc": [2.77, 2.84]}, "next_atom_beyond_those_A": 3.35, "Voronoi_volume_A3": 21.9, "Bader_charge_e": -0.68}, "top_over_its_two_ends_eV": {"r²SCAN": [0.96, 0.99]}, "top_over_the_lowest_form_eV": {"r²SCAN": 1.29}}], "lowest_route_in_any_direction": {"hops_in_a_repeat": 8, "repeat_A": 4.09, "highest_hop": 2, "migration_barrier_eV": {"r²SCAN": 1.29, "PBEsol": 1.14, "RPBE": 1.08}}}], "at_the_interface": [{"defect": "P in place of Al, with one Al vacancy", "searched": {"PET-MAD": {"starts": 242, "forms": 282, "paths": 313}, "r²SCAN": {"forms": 32, "paths": 9, "further_tops_looked_at": 13}}, "forms": [{"form": "A", "P": {"height_A": -1.05, "neighbours_A": {"Al": [2.58, 2.58, 2.64, 2.7], "Sc": [2.59, 2.64, 2.9], "O": [3.09, 3.22]}, "next_atom_beyond_those_A": 3.24, "Voronoi_volume_A3": 16.9, "from_the_nearest_Al_site_A": 0.45}, "emptiest_Al_site_before_it_was_emptied": {"height_A": -0.8, "neighbours_A": {"O": [1.89]}, "next_atom_beyond_those_A": 2.56, "Voronoi_volume_A3": 19.0}, "nearest_atom_to_that_site_now_A": 2.35, "P_to_that_A": 5.53, "host_atoms_well_off_their_sites": 4, "over_the_lowest_form_eV": {"r²SCAN": 0.0}}, {"form": "B", "P": {"height_A": -3.13, "neighbours_A": {"Al": [2.49, 2.74, 2.76, 2.76, 2.89, 3.23, 3.33], "Sc": [2.75, 2.77, 2.83, 3.09], "O": [3.34]}, "next_atom_beyond_those_A": 3.81, "Voronoi_volume_A3": 17.0, "from_the_nearest_Al_site_A": 0.27}, "emptiest_Al_site_before_it_was_emptied": {"height_A": -0.8, "neighbours_A": {"O": [1.89]}, "next_atom_beyond_those_A": 2.56, "Voronoi_volume_A3": 19.0}, "nearest_atom_to_that_site_now_A": 2.12, "P_to_that_A": 4.17, "over_the_lowest_form_eV": {"r²SCAN": 1.75}}, {"form": "C", "P": {"height_A": -3.08, "neighbours_A": {"Al": [2.49, 2.7, 2.81, 2.89, 3.03, 3.06], "Sc": [2.75, 2.79, 2.79]}, "next_atom_beyond_those_A": 3.49, "Voronoi_volume_A3": 18.7, "from_the_nearest_Al_site_A": 0.14}, "emptiest_Al_site_before_it_was_emptied": {"height_A": -3.14, "neighbours_A": {"Al": [2.64, 2.76, 2.8, 2.8, 2.81, 2.88, 3.04, 3.05], "Sc": [2.88, 2.89, 2.94]}, "next_atom_beyond_those_A": 3.91, "Voronoi_volume_A3": 17.4}, "nearest_atom_to_that_site_now_A": 2.2, "P_to_that_A": 2.88, "over_the_lowest_form_eV": {"r²SCAN": 2.45}}, {"form": "D", "P": {"height_A": -3.46, "neighbours_A": {"Al": [2.54, 2.56, 2.58, 2.72, 3.16, 3.2, 3.23], "Sc": [2.65, 2.72, 2.88]}, "next_atom_beyond_those_A": 3.71, "Voronoi_volume_A3": 17.6, "from_the_nearest_Al_site_A": 0.33}, "emptiest_Al_site_before_it_was_emptied": {"height_A": -3.07, "neighbours_A": {"Al": [2.68, 2.76, 2.86, 2.88, 2.88, 2.91, 2.93], "Sc": [2.89, 2.9, 2.95]}, "next_atom_beyond_those_A": 3.53, "Voronoi_volume_A3": 18.6}, "nearest_atom_to_that_site_now_A": 2.37, "P_to_that_A": 2.7, "over_the_lowest_form_eV": {"r²SCAN": 2.98}}, {"form": "E", "P": {"height_A": -2.86, "neighbours_A": {"Al": [2.55, 3.03, 3.03, 3.05, 3.06, 3.17, 3.18], "Sc": [2.67, 2.69, 2.7, 2.8], "O": [3.31]}, "next_atom_beyond_those_A": 3.79, "Voronoi_volume_A3": 17.8, "from_the_nearest_Al_site_A": 0.28}, "emptiest_Al_site_before_it_was_emptied": {"height_A": -0.58, "neighbours_A": {"O": [1.77, 1.83]}, "next_atom_beyond_those_A": 2.7, "Voronoi_volume_A3": 16.3}, "nearest_atom_to_that_site_now_A": 1.73, "P_to_that_A": 3.7, "host_atoms_well_off_their_sites": 1, "over_the_lowest_form_eV": {"r²SCAN": 3.01}}], "main_hops": [{"hop": 1, "between_forms": ["D", "C"], "atoms_that_move_A": [["P", 2.81]], "P_at_the_top": {"height_A": -2.19, "neighbours_A": {"Al": [2.35, 2.42, 2.71], "Sc": [2.65]}, "next_atom_beyond_those_A": 3.02, "Voronoi_volume_A3": 20.7}, "top_over_its_two_ends_eV": {"r²SCAN": [0.39, 0.93]}, "top_over_the_lowest_form_eV": {"r²SCAN": 3.38}}, {"hop": 2, "between_forms": ["E", "B"], "atoms_that_move_A": [["Al", 2.96], ["Al", 1.38], ["O", 0.87]], "Al_at_the_top": {"height_A": -0.84, "neighbours_A": {"O": [1.77]}, "next_atom_beyond_those_A": 2.57, "Voronoi_volume_A3": 18.4}, "top_over_its_two_ends_eV": {"r²SCAN": [0.48, 1.74]}, "top_over_the_lowest_form_eV": {"r²SCAN": 3.49}}], "lowest_route_along_[10-1]": {"highest_hop": 2, "migration_barrier_eV": {"r²SCAN": 3.49, "PBEsol": 2.86, "RPBE": 3.21}}, "lowest_route_along_[-12-1]": {"highest_hop": 2, "migration_barrier_eV": {"r²SCAN": 3.49, "PBEsol": 2.86, "RPBE": 3.21}}}], "result": {"in the perfect crystal": {"migration_barrier_eV": {"r²SCAN": 1.29, "PBEsol": 1.14, "RPBE": 1.08}}, "along [10-1]": {"migration_barrier_eV": {"r²SCAN": 3.49, "PBEsol": 2.86, "RPBE": 3.21}}, "along [-12-1]": {"migration_barrier_eV": {"r²SCAN": 3.49, "PBEsol": 2.86, "RPBE": 3.21}}, "segregation_energy_eV_negative_if_bound": {"r²SCAN": -3.64, "PBEsol": -3.26, "RPBE": -3.44}, "easiest_top_over_the_lowest_state_in_the_perfect_crystal_eV": {"r²SCAN": -0.15, "PBEsol": -0.4, "RPBE": -0.22}, "easiest_direction_less_the_perfect_crystal_eV": {"r²SCAN": 2.2, "PBEsol": 1.72, "RPBE": 2.13}, "agreement": "The methods agree on the sign. In r²SCAN, PBEsol and RPBE the migration barrier is higher along the interface. They span 0.48 eV, or 22% of the largest.", "with_the_segregation_energy_counted": {"about": "That difference plus the segregation energy is the change in the activation energy of the flux that this defect carries, while it's dilute and in equilibrium with the perfect crystal. A strongly bound one soon fills its sites, and then gains less. Another defect may carry more.", "easiest_direction_less_the_perfect_crystal_eV": {"r²SCAN": -1.44, "PBEsol": -1.54, "RPBE": -1.31}, "agreement": "The methods agree on the sign. In r²SCAN, PBEsol and RPBE that flux has a lower activation energy along the interface. They span 0.23 eV, or 15% of the largest."}, "log10_rates": {"about": "The common logarithm of (kT/h) exp(−E/kT), per second, with that migration barrier as E. The prefactor is assumed, and entropies and correlation are left out, so it may be off by a few powers of ten. It's for a defect that is already there.", "at_100_C": {"easiest direction": {"r²SCAN": -34.2, "PBEsol": -25.7, "RPBE": -30.5, "spread": 8.5}, "perfect crystal": {"r²SCAN": -4.5, "PBEsol": -2.5, "RPBE": -1.7, "spread": 2.8}}, "at_400_C": {"easiest direction": {"r²SCAN": -13.0, "PBEsol": -8.3, "RPBE": -10.9, "spread": 4.7}, "perfect crystal": {"r²SCAN": 3.5, "PBEsol": 4.6, "RPBE": 5.1, "spread": 1.6}}}}, "structures": {"of": "P in place of Al, with one Al vacancy, at the interface, relaxed in r²SCAN", "cell_A": [[8.6688, 5.0049, 0.0], [-8.6688, 5.0049, 0.0], [-0.9895, 0.6145, 26.0755]], "interface_at_z_A": 13.04, "symbols": "Sc Sc Sc Si Si Si Si O O O O O O O O Al Al Al Al Al Al Al Al Al Sc Sc Sc Sc Sc Sc Sc Sc Sc Sc Sc Sc Sc Sc Sc O O O O O O O O Si Si Si Si O O O O O O O O Si Si Si Si O O O O O O O O Si Si Si Si O O O O O O O O Si Si Si Si O O O O O O O O Sc Sc Al Al Al Al Al Al Al Al Al Al Al Al Al Al Al Al Al Al Al Al Al Al Al Al Al Al Al Al Al Al Al Al Al Al Al Al Al Al Al Al Al Al Al Al Al Al Al Al Al P", "lowest_form_A": [[6.62, 5.9, 24.07], [3.77, 0.8, 24.43], [0.77, 5.94, 24.16], [2.35, 1.06, 21.57], [6.81, -1.49, 21.54], [7.24, 3.11, 21.75], [2.38, 6.01, 21.69], [2.1, 2.58, 21.96], [6.52, -0.01, 22.06], [7.32, 4.43, 22.68], [1.9, 7.37, 22.42], [2.56, 5.07, 23.05], [7.75, 2.05, 22.97], [7.21, -2.46, 22.8], [2.21, 0.18, 22.99], [-0.45, 3.31, 24.2], [0.95, 0.93, 24.43], [4.86, -1.76, 24.42], [5.02, 3.24, 24.4], [6.53, 0.67, 23.71], [2.22, 3.28, 23.62], [2.31, 8.43, 23.85], [3.84, 5.72, 24.38], [-0.73, 8.46, 24.28], [1.82, 8.5, 0.45], [7.6, -1.4, 0.4], [4.68, 3.52, 0.66], [4.71, 6.87, 2.92], [1.83, 1.9, 2.89], [7.61, 1.91, 2.89], [7.61, 5.24, 5.28], [4.73, 0.22, 5.26], [1.84, 5.24, 5.27], [1.84, 8.56, 7.63], [7.61, -1.42, 7.62], [4.73, 3.56, 7.65], [4.71, 6.96, 10.1], [1.89, 1.89, 9.89], [7.63, 1.93, 9.91], [3.79, 2.95, 13.56], [-0.42, 5.18, 13.68], [-0.52, -0.56, 13.52], [4.13, -2.11, 13.24], [0.94, 2.93, 13.46], [5.68, 1.06, 13.42], [6.37, 6.56, 13.58], [1.51, 7.82, 14.01], [0.42, 4.12, 14.49], [4.76, 2.01, 14.4], [5.03, 7.01, 14.33], [0.55, 8.91, 14.67], [3.86, 0.9, 15.19], [8.15, -1.69, 15.53], [8.31, 3.23, 15.81], [4.07, 5.86, 14.98], [1.68, 4.79, 15.22], [5.72, 2.84, 15.36], [5.48, -2.03, 15.55], [1.3, 0.21, 15.32], [2.63, 0.59, 16.18], [6.8, -1.68, 16.41], [6.83, 3.3, 16.43], [2.9, 5.44, 16.04], [2.38, 1.87, 17.14], [6.53, -0.21, 17.0], [6.45, 4.8, 16.89], [2.39, 6.75, 16.85], [3.39, 4.32, 17.13], [6.86, 2.33, 17.71], [7.06, -2.75, 17.6], [3.05, -0.69, 17.06], [2.85, 3.12, 18.08], [6.92, 0.8, 18.2], [6.94, 5.74, 18.12], [2.76, 7.96, 17.86], [4.04, 2.67, 19.08], [-0.28, 5.42, 18.73], [-0.33, 10.13, 18.62], [4.09, 7.55, 18.67], [1.57, 3.58, 18.95], [5.81, 0.7, 19.37], [5.86, 5.72, 19.34], [1.56, 8.26, 18.9], [0.46, 4.42, 19.76], [4.89, 1.77, 20.15], [4.8, 6.8, 19.9], [0.55, 9.26, 19.66], [3.87, 0.89, 21.04], [-0.62, 3.47, 20.47], [-0.37, 8.28, 20.55], [3.7, 6.02, 20.8], [1.15, 5.38, 20.88], [5.81, 2.73, 21.1], [5.51, -2.12, 20.84], [1.34, 0.35, 20.54], [4.54, -0.24, 12.35], [8.18, -3.56, 12.84], [3.26, 1.02, 0.59], [4.72, -1.45, 0.64], [0.35, 1.08, 0.52], [0.37, 6.06, 0.51], [1.84, 3.6, 0.5], [6.14, 1.08, 0.62], [6.19, 6.04, 0.58], [7.56, 3.58, 0.48], [3.33, 6.04, 0.43], [6.17, -0.64, 2.91], [7.61, -3.1, 2.88], [3.26, -0.62, 2.9], [3.25, 4.4, 2.91], [4.72, 1.88, 2.94], [0.37, 4.4, 2.87], [0.38, 9.41, 2.88], [1.83, 6.9, 2.88], [6.16, 4.4, 2.94], [0.39, 2.74, 5.26], [1.83, 0.23, 5.25], [6.17, -2.28, 5.27], [6.17, 2.73, 5.28], [7.62, 0.23, 5.26], [3.28, 2.74, 5.27], [3.29, 7.72, 5.28], [4.72, 5.23, 5.29], [0.4, 7.74, 5.25], [3.3, 1.06, 7.59], [4.74, -1.47, 7.61], [0.37, 1.08, 7.63], [0.39, 6.07, 7.61], [1.84, 3.61, 7.66], [6.15, 1.06, 7.63], [6.17, 6.08, 7.69], [7.61, 3.6, 7.63], [3.29, 6.06, 7.7], [6.28, -0.62, 10.16], [3.31, -0.61, 9.86], [3.28, 4.38, 10.19], [4.77, 1.86, 9.97], [0.43, 4.42, 10.04], [0.44, 9.42, 9.99], [1.83, 6.82, 10.14], [7.64, -3.09, 10.0], [2.43, 7.81, 12.52], [6.11, 4.46, 10.15], [-1.41, 5.9, 12.48], [2.46, 2.79, 12.46], [7.72, 3.46, 12.08], [2.03, 0.29, 11.99]], "top_of_the_easiest_route_A": [[6.62, 5.9, 24.07], [3.77, 0.8, 24.43], [0.77, 5.94, 24.16], [2.35, 1.06, 21.57], [6.81, -1.49, 21.54], [7.24, 3.11, 21.75], [2.38, 6.01, 21.69], [2.1, 2.58, 21.96], [6.52, -0.01, 22.06], [7.32, 4.43, 22.68], [1.9, 7.37, 22.42], [2.56, 5.07, 23.05], [7.75, 2.05, 22.97], [7.21, -2.46, 22.8], [2.21, 0.18, 22.99], [-0.45, 3.31, 24.2], [0.95, 0.93, 24.43], [4.86, -1.76, 24.42], [5.02, 3.24, 24.4], [6.53, 0.67, 23.71], [2.22, 3.28, 23.62], [2.31, 8.43, 23.85], [3.84, 5.72, 24.38], [-0.73, 8.46, 24.28], [1.83, 8.5, 0.45], [7.61, -1.4, 0.41], [4.7, 3.52, 0.68], [4.72, 6.87, 2.94], [1.84, 1.9, 2.9], [7.63, 1.9, 2.9], [7.63, 5.24, 5.29], [4.74, 0.2, 5.28], [1.85, 5.24, 5.28], [1.85, 8.56, 7.65], [7.63, -1.44, 7.67], [4.76, 3.48, 7.83], [4.78, 6.95, 10.15], [2.08, 1.95, 9.91], [7.56, 1.92, 9.89], [3.52, 3.32, 13.94], [0.01, 5.19, 13.42], [-0.13, 0.27, 13.32], [3.72, -1.82, 13.51], [0.77, 2.65, 13.51], [5.41, 1.57, 13.48], [5.64, 6.41, 13.56], [0.89, 7.87, 13.62], [0.35, 3.97, 14.37], [4.39, 2.18, 14.62], [4.47, 7.06, 14.43], [0.22, 9.14, 14.43], [3.53, 0.85, 15.02], [7.57, -1.69, 14.95], [7.56, 3.52, 15.1], [3.44, 5.94, 14.98], [1.23, 4.52, 15.6], [5.21, 2.66, 15.91], [5.15, -2.2, 15.72], [1.13, -0.12, 15.56], [2.5, 0.44, 16.22], [6.59, -1.76, 16.28], [6.6, 3.28, 16.39], [2.5, 5.36, 16.17], [2.36, 1.74, 17.17], [6.53, -0.29, 16.94], [6.31, 4.71, 17.06], [2.08, 6.69, 17.02], [3.22, 4.3, 17.18], [7.27, 2.23, 17.41], [7.16, -2.83, 17.36], [3.1, -0.8, 17.06], [2.81, 3.03, 18.09], [7.02, 0.76, 18.07], [6.96, 5.74, 18.11], [2.7, 7.9, 17.91], [4.08, 2.68, 19.04], [-0.23, 5.29, 18.66], [-0.29, 10.13, 18.57], [4.06, 7.42, 18.64], [1.55, 3.42, 19.02], [5.9, 0.84, 19.23], [5.99, 5.84, 19.39], [1.61, 8.32, 19.01], [0.48, 4.36, 19.77], [4.91, 1.78, 20.1], [4.81, 6.82, 19.93], [0.54, 9.3, 19.68], [3.84, 0.88, 20.94], [-0.63, 3.44, 20.48], [-0.41, 8.3, 20.52], [3.74, 6.02, 20.83], [1.18, 5.37, 20.83], [5.8, 2.71, 21.1], [5.47, -2.05, 20.82], [1.26, 0.41, 20.58], [4.24, 0.08, 12.47], [7.39, -3.08, 13.0], [3.27, 1.02, 0.59], [4.72, -1.45, 0.65], [0.36, 1.08, 0.52], [0.38, 6.05, 0.51], [1.86, 3.6, 0.51], [6.15, 1.08, 0.63], [6.2, 6.03, 0.59], [7.57, 3.57, 0.49], [3.34, 6.04, 0.44], [6.19, -0.64, 2.92], [7.63, -3.11, 2.89], [3.27, -0.63, 2.92], [3.27, 4.39, 2.93], [4.73, 1.87, 2.97], [0.39, 4.39, 2.88], [0.39, 9.4, 2.89], [1.84, 6.89, 2.89], [6.17, 4.39, 2.97], [0.41, 2.73, 5.28], [1.84, 0.22, 5.26], [6.19, -2.3, 5.3], [6.18, 2.72, 5.31], [7.64, 0.22, 5.27], [3.3, 2.73, 5.3], [3.31, 7.71, 5.3], [4.75, 5.22, 5.34], [0.4, 7.73, 5.27], [3.28, 1.02, 7.54], [4.76, -1.47, 7.69], [0.4, 1.06, 7.68], [0.42, 6.06, 7.64], [1.87, 3.6, 7.65], [6.19, 1.0, 7.59], [6.19, 6.06, 7.71], [7.63, 3.59, 7.65], [3.34, 6.07, 7.68], [6.25, -0.67, 10.25], [7.76, -3.11, 10.11], [3.29, -0.68, 9.94], [3.23, 4.59, 10.07], [0.41, 4.45, 10.04], [0.45, 9.46, 10.04], [1.8, 6.88, 10.19], [6.28, 4.52, 10.23], [-0.0, 6.6, 12.43], [3.22, 3.15, 12.2], [2.24, 8.29, 12.42], [6.12, 2.53, 12.09], [1.43, 1.05, 12.48], [4.82, 1.72, 10.08]]}, "run_times": ["search for forms and paths on the learned potential PET-MAD, 2 runs (147 atoms): 36 to 9,215 s each on 16 vCPUs (AMD EPYC, AMD EPYC 9755).", "r²SCAN relaxations of forms, paths and saddles in the DFT code, 38 runs (107 to 147 atoms): 111 to 2,168 s each on 8 vCPUs (AMD EPYC, AMD EPYC 9755, Intel Xeon, Intel Xeon 6975P-C, Intel Xeon Platinum 8488C).", "search for forms and paths on the learned potential PET-MAD, 14 runs (107 to 147 atoms): 2 to 1,450 s each on 8 vCPUs (AMD EPYC, AMD EPYC 9755, Intel Xeon).", "force constants on the learned potential PET-MAD, from which DFT's optimiser starts (147 atoms): 42 s on 8 vCPUs (AMD EPYC 9755).", "r²SCAN relaxations of forms, paths and saddles in the DFT code (147 atoms): 15 s on one H100.", "r²SCAN single point, with a search for lower electronic states, in the DFT code, 7 runs (147 atoms): 32 to 52 s each on one H100.", "PBEsol stresses of the perfect crystal, for its lattice, in the DFT code (4 atoms): 5 s on 16 vCPUs (AMD EPYC).", "PBEsol single point, with a search for lower electronic states, in the DFT code, 2 runs (147 atoms): 19 to 22 s each on one H100.", "RPBE stresses of the perfect crystal, for its lattice, in the DFT code (4 atoms): 5 s on 16 vCPUs (AMD EPYC).", "RPBE single point, with a search for lower electronic states, in the DFT code, 2 runs (147 atoms): 21 to 22 s each on one H100.", "r²SCAN single point, with a search for lower electronic states, in the DFT code (148 atoms): 692 s on 16 vCPUs (AMD EPYC).", "PBEsol single point, with a search for lower electronic states, in the DFT code (148 atoms): 256 s on 16 vCPUs (AMD EPYC).", "RPBE single point, with a search for lower electronic states, in the DFT code (148 atoms): 283 s on 16 vCPUs (AMD EPYC).", "r²SCAN single point, with a search for lower electronic states, in the DFT code, 6 runs (107 to 108 atoms): 234 to 405 s each on 8 vCPUs (AMD EPYC).", "PBEsol single point, with a search for lower electronic states, in the DFT code, 3 runs (107 to 108 atoms): 91 to 174 s each on 8 vCPUs (AMD EPYC, Intel Xeon).", "RPBE single point, with a search for lower electronic states, in the DFT code, 3 runs (107 to 108 atoms): 90 to 138 s each on 8 vCPUs (AMD EPYC)."]}